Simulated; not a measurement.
{"formula": "Sr5P9", "space_group": "Fdd2", "property": "orbital make-up of the electronic states", "method": {"name": "r²SCAN, with Löwdin's projections of the states", "program": "our DFT code", "known_error": "In our tests on 61 crystals, our DFT code and VASP agreed within 0.05 eV on a centre and 1 point on a share nine times in ten, but another choice of orbitals often changes a share by 10 to 60% of itself, and typically moves a centre by 0.1 eV, or by 0.3 for an early metal's d and 0.7 for a metal's p."}, "notes": ["Our DFT code projects the states on free atoms' orbitals, made orthogonal by Löwdin's method, and our own script averages over energy, so counts and shares are approximate.", "A shell's centre is the mean energy of the middle 80% of its filled states, over all its element's atoms, and its marks are the means around their 10% and 90% points. Its count includes its share of the bonds, so a formally empty shell has one too.", "Energies are from the Fermi level, and states are counted down to −17 eV. A shell may have gaps between its marks, so its centre is a mean and needn't be a level. Weight in a distant band can pull a mark far out, and the centre too.", "Densities of states are of both spins, and are converged to about 5%, except beside narrow peaks and in dips. Those at the Fermi level are averaged over about 0.1 eV, so beside a steep edge they take in its tail.", "The rest of the states lies in shells that aren't named, such as most elements' outer s, or in no orbital, as between the atoms. Most metals' empty p shells aren't projected on, so their neighbours' counts and shares take in part of that weight.", "The empty d shell of Sr is projected on for the shares, and not for the counts.", "The d shell of Sr is wide enough to take in part of the neighbours' states, so its weight at the Fermi level can be too high."], "values": {"filled_shells": {"P 3p": {"electrons_per_atom": 4.0, "centre_eV": -3.38, "lower_mark_eV": -7.8, "upper_mark_eV": -1.0}}, "states_at_the_fermi_level_per_eV_per_atom": 0.24, "mean_states_per_eV_per_atom_in_ranges_from_the_fermi_level": {"−1.5 to 0 eV": 0.35, "−0.3 to 0 eV": 0.26, "0 to 0.3 eV": 0.19, "0 to 1.5 eV": 0.18}, "shares_at_the_fermi_level_percent": {"P 3p": 71, "Sr 4d": 22, "the rest": 7}, "states_at_the_fermi_level_per_eV_per_atom_of_its_element": {"Sr 4d": 0.15, "P 3p": 0.27}}, "structure": {"cell": {"a": 15.141, "b": 18.217, "c": 9.983}, "sites": [["Sr", "8a", 0, 0, 0], ["Sr", "16b", 0.0151, 0.1093, 0.3614], ["Sr", "16b", 0.0188, 0.1858, 0.7728], ["P", "8a", 0, 0, 0.5965], ["P", "16b", 0.0364, 0.3263, 0.5944], ["P", "16b", 0.1069, 0.2394, 0.4895], ["P", "16b", 0.1062, 0.1753, 0.056], ["P", "16b", 0.1119, 0.0332, 0.7217]], "relaxed_in": "r²SCAN", "starting_structure": "a guess, made by putting other elements into another crystal's structure, and relaxing or resizing it with learned potentials"}, "ground_state": {"method": "r²SCAN", "program": "our DFT code", "energy_above_hull_meV_per_atom": 29, "magnetic_order": "none"}, "notes_on_the_results": {"notes": ["Within 1.5 eV of the Fermi level the density of states, per eV and atom and averaged over about 0.1 eV, is highest (0.75) at −1.30 eV. It stays above half of that from −2.12 to −1.07 eV, which reaches beyond those 1.5 eV. Unaveraged, it is under 0.002, as in a gap or a very light band, from about +0.48 to +0.88 eV.", "The remaining notes are on the crystal's structure and ground state.", "The ground state's Fermi level lies about 0.5 eV below a gap of about 0.4 eV, with 2 holes between them for every 28 atoms."]}, "run_times": {"this_property": ["Our DFT code, r²SCAN single point with density of states, 2 runs (28 atoms, 5×5×5 k-mesh, 9×9×9 k-mesh for the density of states): 3.9 to 4.2 min each on 16 vCPUs (AMD EPYC).", "Of these, the runs added for the analysis of the shells (methods run: r²SCAN) used 67 vCPU-minutes.", "Of these, the runs added for the analysis of the Fermi level (methods run: r²SCAN) used 62 vCPU-minutes.", "A calculation may also rest on runs that weren't added for it."]}}